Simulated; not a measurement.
{"reaction": "TaH(CH3)3Cl + SiH4 → TaH2(CH3)3 + SiH3Cl", "what": "Exchange of ligands in the gas: Cl on Ta changes places with H on the Si of SiH4.", "about": "One reaction of two uncharged molecules in the gas. The first is a precursor for atomic layer or chemical vapour deposition, a fragment of one or the product of its earlier exchanges, and the other a co-reactant, etchant, by-product or radical that it may meet. Such reactions run where doses overlap, and are only analogues of those on a surface. The reaction was listed by rule, so the same pair may react faster in another way, and its molecules may never have been made. Each is taken as a monomer, though some, such as BH3 and many of Al's, dimerise. Formulas show which atoms are joined, and no multiple bonds.", "method": {"program": "PySCF 2.15.1, in Gaussian basis sets with density fitting. Elements beyond Kr have scalar-relativistic core potentials, and lighter ones no relativity.", "search": "The learned potential OrbMol-v2 searched each molecule's shapes, conformers and spins. It sought the path from random guesses with the bonds half made, and by drawing the free molecules together, and followed each saddle down on both sides. Isomers of one complex are taken to interconvert freely.", "structures": "The lowest few forms of each molecule and the lowest path's saddles were relaxed in ωB97X-D3(BJ), in def2-TZVP with def2-SVP on C and H. So were that path's intermediates, and the reactants' complex and the deepest one where the potential binds them by over 34 kJ/mol, in one whole spin. That functional also gave the harmonic vibrations (by finite differences), the dipoles, the Mayer bond orders and the Hirshfeld charges, whose free atoms are spherical, spin-restricted Hartree–Fock ones.", "energies": "Single points on those structures in def2-TZVPD, with no counterpoise correction. ωB97M-V is the main method, and each molecule has the spin that is lowest in it. Open shells are unrestricted, and so is a singlet saddle, pair's complex or molecule with a partly filled d shell, where ωB97X-D3(BJ) finds that lower. Those states were tested for stability only in that functional, from which the others start. The d⁰ molecules of Cr, Ru and Os were tested too, unless a doubt says otherwise, but are taken as open shells only where all four functionals prefer that by 8 kJ/mol or more, since exact exchange favours it. Other singlet molecules are restricted and untested. r²SCAN has no exact exchange, and usually puts barriers too low. Spin–orbit coupling is left out, but for the levels of free O, OH and halogen atoms, which are from separate first-order PBE0 runs in our DFT code.", "CCSD(T)": "On restricted Hartree–Fock orbitals with a frozen core, in def2-TZVPP, plus MP2's change on going to def2-QZVPP. It isn't extrapolated to a complete basis. Transition metals' outer s and p shells, and the d shells of Ga to Br and In to I, are correlated in these valence bases with no counterpoise correction, which overbinds their saddles and complexes (by up to 26 kJ/mol, or 39%, in a few tests in MP2).", "thermal_terms": "Ideal gases at 1 bar, of rigid rotors with unscaled harmonic vibrations, each in one conformer. The entropy of modes under about 100 cm⁻¹ is damped by Grimme's formula. All the methods share these terms.", "rates": "Transition-state theory from the free reactants over each saddle, with Eckart's tunnelling. That is in series with their meeting, as hard spheres 5 Å across, and with the products' parting, by detailed balance with such a meeting (or for a single product, with its falling apart at kT/h). They're forward rates, in the limit of high pressure, with any complex in a steady state. An error of 10 kJ/mol changes one eightfold at 300 °C. The shared entropies' error can be tenfold too, and isn't in the spread."}, "known_errors": ["Against measurements on small molecules, ωB97M-V missed three of our five marks. Its reaction enthalpies are off by 7 kJ/mol on average (8%) in 27 cases with no transition metal, which passed, and by 20 (24%) in 14 with one, which missed. Its 16 rates of abstraction are off threefold on average, which passed. Its 12 other rates are off twentyfold, and their changes between like cases by 106%, which missed. The worst are its only two of transition metals: Ti(NMe2)4 with NH3 is ten million times too slow, for no known reason, and Fe(CO)4 with H2, which changes spin, 20,000 times too fast. Its 20 activation energies are off by 7 kJ/mol (42%), which missed. In that order CCSD(T), which lacks that Ti case, is off by 6%, 16%, elevenfold, eightfold and 21%. Four more cases have no calculated rate. Nearly all the rates are of silanes and germanes, and none is of Mo, W, Ru, Rh or Ir, nor of an exchange between centres, a silylation, an addition to an oxo or a transfer of O.", "In 47 random cases with a rate, most of them small, a separate search from other random starts gave one over ten times higher in 1 (2%), by 300,000 times, and over ten times lower in 2.", "DFT refines only the potential's lowest saddle for a stage, unless that fails. "], "molecules": {"TaH(CH3)3Cl": {"spin": "singlet", "reacting_bonds": ["Ta–Cl 2.30 Å, order 1.09"], "charges_e": ["Ta +0.65"], "dipole_D": 1.07, "symmetry_number": 1}, "SiH4": {"spin": "singlet", "reacting_bonds": ["Si–H 1.48 Å, order 0.96"], "charges_e": ["Si +0.29"], "dipole_D": 0.0, "symmetry_number": 12}, "TaH2(CH3)3": {"spin": "singlet", "reacting_bonds": ["Ta–H 1.77 Å, order 0.97"], "charges_e": ["Ta +0.64"], "dipole_D": 2.53, "symmetry_number": 1}, "SiH3Cl": {"spin": "singlet", "reacting_bonds": ["Si–Cl 2.05 Å, order 1.13"], "charges_e": ["Si +0.34"], "dipole_D": 1.34, "symmetry_number": 3}}, "reaction_enthalpy_at_298_K_kJ_mol": {"ωB97M-V": 90.0, "PW6B95-D3(BJ)": 94.3, "PBE0-D3(BJ)": 92.3, "r²SCAN-D4": 96.1, "CCSD(T)": 99.0, "range": "9.0 kJ/mol, 10% of their mean size", "signs": "agree"}, "of_which_zero_point_kJ_mol": -5.1, "reaction_entropy_at_298_K_J_mol_K": 30.8, "ωB97M-V_reaction_free_energy_at_1_bar_kJ_mol": {"100 °C": 78.7, "200 °C": 75.7, "300 °C": 72.8, "400 °C": 69.8}, "paths": [{"whole_spin": "singlet", "tries": 128, "path": "The lowest found. A lower one may exist.", "stages": [{"saddle_between": "the reactants' complex and the products' complex, by descents on the potential, whose saddle is like this one", "imaginary_mode_cm-1": "163i", "enthalpy_over_the_free_reactants_at_298_K_kJ_mol": {"ωB97M-V": 84.1, "PW6B95-D3(BJ)": 76.7, "PBE0-D3(BJ)": 74.4, "r²SCAN-D4": 81.0, "CCSD(T)": 87.2, "range": "12.8 kJ/mol, 16% of their mean size", "signs": "agree"}, "of_which_zero_point_kJ_mol": 7.6, "entropy_at_298_K_J_mol_K": -152.4, "parting": ["Ta–Cl 2.59 Å, order 0.45", "Si–H 1.76 Å, order 0.36"], "forming": ["Ta–H 1.83 Å, order 0.55", "Si–Cl 2.22 Å, order 0.77"], "other_bonds_between_the_two": ["Ta–Si 3.20 Å, order 0.22"], "charge_on_the_first_reactants_atoms_e": 0.08, "structure_Å": "Ta 0.00 0.00 0.00; C -0.24 -0.29 2.12; H 0.69 -0.10 2.69; H -1.00 0.44 2.46; H -0.59 -1.30 2.38; C -2.07 0.17 -0.49; H -2.59 -0.78 -0.28; H -2.52 0.96 0.15; H -2.25 0.42 -1.54; C 0.40 2.08 -0.28; H 1.40 2.32 0.12; H 0.36 2.43 -1.32; H -0.35 2.65 0.32; Cl 1.76 -1.85 0.48; H -0.22 -1.22 -1.26; Si 2.55 -1.23 -1.50; H 3.59 -0.20 -1.30; H 3.30 -2.52 -1.59; H 1.45 0.09 -1.11; H 1.87 -1.18 -2.82"}], "lowest_complexes_found": [{"what": "the products' complex", "enthalpy_over_the_free_reactants_at_298_K_kJ_mol": {"ωB97M-V": 22.2, "PW6B95-D3(BJ)": 3.5, "PBE0-D3(BJ)": -4.8, "r²SCAN-D4": 5.9, "range": "27.0 kJ/mol, 297% of their mean size", "signs": "differ"}, "entropy_at_298_K_J_mol_K": -154.3, "parting": ["Ta–Cl 3.97 Å, order 0.06", "Si–H 1.74 Å, order 0.34"], "forming": ["Ta–H 1.81 Å, order 0.59", "Si–Cl 2.11 Å, order 1.03"], "other_bonds_between_the_two": ["Ta–Si 2.64 Å, order 0.64", "Ta–H 1.81 Å, order 0.59", "H–Si 1.74 Å, order 0.34"], "charge_on_the_first_reactants_atoms_e": 0.07}]}], "rates": {"°C": [100, 200, 300, 400], "log10_rate_constant_cm3_per_molecule_and_s": {"ωB97M-V": [-26.2, -23.5, -21.8, -20.5], "PW6B95-D3(BJ)": [-25.1, -22.7, -21.1, -19.9], "PBE0-D3(BJ)": [-24.8, -22.5, -20.9, -19.8], "r²SCAN-D4": [-25.7, -23.2, -21.5, -20.3], "CCSD(T)": [-26.6, -23.9, -22.0, -20.7], "range": [1.8, 1.4, 1.1, 0.9]}, "ωB97M-V_log10_chance_per_collision": [-16.8, -14.2, -12.5, -11.3], "ωB97M-V_limited_at_300_°C_by": "a saddle", "ωB97M-V_tunnelling_factor_at_the_highest_saddle": [1.0, 1.0, 1.0, 1.0]}, "run_times": ["search over shapes, conformers and spins, with the learned potential OrbMol-v2, 4 runs (5 to 15 atoms): 12 to 34 s each on 4 vCPUs (AMD EPYC, Intel Xeon).", "ωB97X-D3(BJ) relaxations and vibrations, and single points in four functionals, in PySCF, 2 runs (15 atoms): 333 to 374 s each on 8 vCPUs (AMD EPYC, Intel Xeon).", "ωB97X-D3(BJ) relaxations and vibrations, and single points in four functionals, in PySCF, 3 runs (5 to 15 atoms): 24 to 465 s each on 4 vCPUs (AMD EPYC).", "search for a reaction's path, with the learned potential OrbMol-v2, 2 runs (20 atoms): 369 to 686 s each on 16 vCPUs (AMD EPYC, Intel Xeon).", "ωB97X-D3(BJ) saddle search and vibrations, and single points in four functionals, in PySCF (20 atoms): 2,416 s on 8 vCPUs (AMD EPYC).", "ωB97X-D3(BJ) relaxation of a complex, its vibrations, and single points in four functionals, in PySCF (20 atoms): 1,094 s on 8 vCPUs (Intel Xeon).", "CCSD(T) in a triple-zeta basis, and MP2 in that and a quadruple-zeta one, in PySCF (20 atoms): 7,244 s on 32 vCPUs (AMD EPYC).", "CCSD(T) in a triple-zeta basis, and MP2 in that and a quadruple-zeta one, in PySCF, 2 runs (15 atoms): 625 to 1,866 s each on 16 vCPUs (AMD EPYC, Intel Xeon).", "CCSD(T) in a triple-zeta basis, and MP2 in that and a quadruple-zeta one, in PySCF, 2 runs (5 atoms): 24 to 38 s each on 4 vCPUs (AMD EPYC).", "search for forms with the ligands in other places, with the learned potential OrbMol-v2 (15 atoms): 47 s on 4 vCPUs (AMD EPYC)."]}